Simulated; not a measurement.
{"subject": "a clean grain boundary", "material": "TaC (rock salt)", "boundary": "Σ35 (513)[11-2] symmetric tilt boundary", "method": "Plane-wave PAW DFT in our DFT code, at 0 K, without vibrations or spin–orbit coupling. The cell is a periodic bicrystal of 64 atoms, with two equivalent boundaries about 12 Å apart. r²SCAN relaxed its atoms (to 0.01 eV/Å, from a shaken start in place of the program's test for saddles) and its third vector, with the other two held at r²SCAN's bulk lattice. The boundary's energy is the bicrystal's excess over the perfect crystal, on the same k-points in the plane. The work of separation is the energy to part one boundary into two faces in the same repeat, so it has no plastic work and no larger reconstruction. The faces are as the cut leaves them, and may keep part of the boundary. r²SCAN relaxed the faces on a coarser mesh, and their energy is on the bicrystal's. The values in PBEsol and RPBE are single points on r²SCAN's structures, scaled evenly to each method's own bulk volume. The bicrystal's mesh has 112 k-points, a Gaussian smearing of 0.15 eV is extrapolated to none, and the smooth cutoff's middle is 450 eV in r²SCAN, 450 eV in PBEsol and 450 eV in RPBE. The search for lower electronic states was on for these energies.", "search": "Potentials only proposed the structures. 349 trials, many with annealing, varied the grains' slide and the boundary's number of atoms, in repeats of up to 2 coincidence cells, at the crystal's own composition. Most ran on the learned potential NEP89, and the learned potential PET-MAD ranked the best. The first two searches, which were independent, ended on the same energy. r²SCAN relaxed 4 candidates, and this is the lowest that ended soundly, or the simplest within 0.003 J/m² plus 0.7% of it. The cut is the weakest that the potential found among 59 flat and wavy ones, with the two weakest compared in r²SCAN.", "lab_check": "Our energies of conducting compounds' boundaries have no lab check, as we found no usable measurement.", "our_tests": "These are of samples from all our crystals. Of 62 boundaries searched again, about three times as long and from other seeds, 4 fell by 3 to 5% in energy and no other by over 1%. In 30, grains 1.7 times as thick changed the energy by 1.3% on average (at most 6.5%), and the excess volume by 0.03 Å (10% of its mean). Relaxing 13 again, with no symmetry and the program's own tolerances and test for saddles, left 12 within 0.5%, while one grain of the other transformed. On six, VASP's r²SCAN was within 3% of our DFT code's in the work of separation, and in the energy within 4%, or 0.003 J/m² for a twin of 0.02.", "doubts": ["Its work of separation is an upper bound, as a larger repeat or a further search may find a weaker cut."], "geometry": {"relation": "The upper grain is the lower one turned by 180° about the boundary's normal.", "disorientation_deg": 34.0, "lower_grain's_directions": {"x": "[11-2]", "y": "[-5 13 4]"}, "r²SCAN_lattice_constants_A": [4.462, 4.462, 4.462], "in_series": ["symmetric tilt about [11-2], at 122.9° (the tilt angle, which is 0° on (1-10))"]}, "boundary_energy_J_m2": {"r²SCAN": 2.34, "PBEsol": 2.353, "RPBE": 2.138}, "work_of_separation_J_m2": {"r²SCAN": 3.83, "PBEsol": 4.31, "RPBE": 3.21}, "agreement": "The methods agree on the sign of the boundary's energy, and span 9% of r²SCAN's value. The methods agree on the sign of the work of separation, and span 29% of r²SCAN's value.", "r²SCAN_plain_faces": {"about": "r²SCAN relaxed the perfect crystal's slab, 14 Å thick or more and in its smallest repeat, at the flat cut on this plane that the potential found weakest. Where the grains' planes differ, it's the mean of their two slabs. The work to those faces is the work of that cleaving less the boundary's energy.", "work_of_cleaving_the_perfect_crystal_J_m2": 6.23, "work_of_separation_to_those_faces_J_m2": 3.89}, "r²SCAN_form": {"about": "A bond joins unlike atoms within 2.79 Å, so any between like atoms go uncounted. An atom is disturbed if its nearest shells, of twelve or more atoms, lie, as a root mean square, over a tenth of the shortest bond from their places in either grain. A hole's radius is the distance from its middle to the nearest nucleus. Counts are for one boundary.", "excess_volume_A3_per_A2": 0.24, "repeat_in_coincidence_cells": 1, "repeat's_area_A2": 29.4, "the_boundary's_plane_is": "no mirror or glide plane", "disturbed_atoms_per_nm2": 47.5, "net_bonds_missing_per_nm2": 10.2, "bonds_cut_in_separation_per_nm2": 20.4, "shortest_distances_A": {"bicrystal": {"C–C": 1.52, "C–Ta": 2.09, "Ta–Ta": 2.87}, "bulk": {"C–C": 3.16, "C–Ta": 2.23, "Ta–Ta": 3.16}}, "roomiest_hole's_radius_A": {"bicrystal": 2.04, "bulk": 1.93}}, "r²SCAN_sites": {"about": "The 12 most disturbed of the boundary's unlike sites, and then the bulk's.", "columns": ["element", "height_over_the_boundary_A", "in_each_repeat", "bonds", "shortest_bond_A", "mean_bond_A", "voronoi_volume_A3", "bader_charge_e"], "rows": [["Ta", 0.14, 1, 5, 2.09, 2.12, 11.8, 1.68], ["C", 0.17, 1, 6, 2.12, 2.3, 12.0, -1.9], ["C", -0.62, 1, 5, 2.15, 2.31, 10.7, -1.38], ["Ta", 0.44, 1, 6, 2.18, 2.35, 13.4, 1.88], ["C", 0.89, 1, 5, 2.17, 2.29, 10.4, -1.39], ["Ta", -1.28, 1, 5, 2.11, 2.24, 12.7, 1.64], ["Ta", 1.59, 1, 5, 2.1, 2.22, 12.4, 1.55], ["C", -1.49, 1, 6, 2.09, 2.27, 11.4, -1.93], ["C", 1.8, 1, 6, 2.09, 2.2, 10.7, -2.01], ["Ta", -1.88, 1, 6, 2.2, 2.25, 11.3, 1.99], ["C", -2.21, 1, 5, 2.13, 2.2, 12.0, -1.92], ["C", 2.46, 1, 6, 2.15, 2.24, 11.2, -2.0], ["Ta", "bulk", null, 6, 2.23, 2.23, 11.1, 2.01], ["C", "bulk", null, 6, 2.23, 2.23, 11.1, -2.01]]}, "r²SCAN_other_forms": [{"repeat_in_coincidence_cells": 1, "boundary_energy_J_m2": 2.345, "excess_volume_A3_per_A2": 0.34}, {"repeat_in_coincidence_cells": 2, "boundary_energy_J_m2": 2.506, "excess_volume_A3_per_A2": 0.58}], "r²SCAN_structure": {"about": "The relaxed bicrystal, in Cartesian Å. One boundary lies at z = 12.31, and the other at about 0.", "cell": [[5.465, 0.0, 0.0], [-0.911, 5.388, 0.0], [0.0, 0.0, 24.612]], "atoms": ["Ta 3.20 1.06 0.14", "C 4.05 3.00 0.17", "Ta -0.56 4.99 0.44", "C 1.27 1.71 0.89", "Ta 2.27 3.65 1.59", "C 4.16 0.23 1.80", "Ta 5.03 2.27 2.16", "C 0.41 4.28 2.46", "Ta 2.26 0.84 2.93", "C 3.19 2.87 3.32", "Ta 4.13 4.89 3.61", "C 0.46 1.48 4.03", "Ta 1.34 3.48 4.46", "C 3.19 0.10 4.80", "Ta 4.10 2.12 5.11", "C -0.46 4.11 5.56", "Ta 1.35 0.71 5.95", "C 2.26 2.73 6.29", "Ta 3.20 4.72 6.67", "C 4.99 1.34 7.05", "Ta 0.43 3.33 7.51", "C 1.36 5.34 7.81", "Ta 3.18 1.98 8.14", "C 4.09 3.95 8.58", "Ta 0.41 0.56 9.00", "C 1.36 2.56 9.30", "Ta 2.32 4.61 9.66", "C 4.10 1.17 10.09", "Ta -0.48 3.15 10.43", "C 0.40 5.20 10.82", "Ta 2.27 1.75 11.03", "C 3.31 3.85 11.69", "Ta 1.36 4.32 12.45", "C 0.50 2.39 12.47", "Ta 5.11 0.40 12.75", "C 3.29 3.68 13.20", "Ta 2.28 1.74 13.90", "C 0.39 5.16 14.10", "Ta -0.48 3.12 14.47", "C 4.15 1.10 14.77", "Ta 2.29 4.54 15.24", "C 1.37 2.52 15.63", "Ta 0.42 0.50 15.92", "C 4.09 3.91 16.34", "Ta 3.21 1.91 16.76", "C 1.36 5.29 17.10", "Ta 0.45 3.27 17.42", "C 5.01 1.28 17.87", "Ta 3.21 4.67 18.26", "C 2.30 2.66 18.60", "Ta 1.35 0.67 18.98", "C -0.44 4.05 19.35", "Ta 4.12 2.06 19.82", "C 3.19 0.05 20.12", "Ta 1.38 3.41 20.44", "C 0.46 1.44 20.88", "Ta 4.15 4.83 21.31", "C 3.19 2.83 21.61", "Ta 2.24 0.78 21.97", "C 0.46 4.21 22.40", "Ta 5.03 2.24 22.73", "C 4.16 0.19 23.12", "Ta 2.28 3.64 23.33", "C 1.24 1.54 24.00"]}, "notes_on_the_results": {"doubts": ["In r²SCAN the cleaved cell is spin-polarised."]}, "run_times": ["search for the boundary's low forms, on the learned potential NEP89 (in LAMMPS) and the learned potential PET-MAD, 2 runs: 294 to 403 s each on 16 vCPUs (AMD EPYC).", "r²SCAN relaxation of the bulk, in our DFT code (2 atoms): 16 s on 16 vCPUs (AMD EPYC).", "r²SCAN relaxation of one form of the boundary, with single points of it and of the perfect crystal, in our DFT code, 3 runs (64 atoms): 463 to 1,502 s each on 16 vCPUs (AMD EPYC, Intel Xeon).", "r²SCAN relaxation of one form of the boundary, with single points of it and of the perfect crystal, in our DFT code (132 atoms): 657 s on 32 vCPUs (Intel Xeon).", "r²SCAN single points of the bicrystal and the perfect crystal, in our DFT code (64 atoms): 1,162 s on 16 vCPUs (Intel Xeon).", "search for the weakest cut, on the learned potential PET-MAD (64 atoms): 64 s on 16 vCPUs (Intel Xeon).", "r²SCAN relaxation and single point of the cleaved cell, in our DFT code, 2 runs (64 atoms): 1,721 to 2,012 s each on 16 vCPUs (AMD EPYC, Intel Xeon).", "PBEsol relaxation of the bulk, in our DFT code (2 atoms): 16 s on 16 vCPUs (AMD EPYC).", "PBEsol single points of the bicrystal and the perfect crystal, in our DFT code (64 atoms): 26 s on one H100.", "PBEsol single point of the cleaved cell, in our DFT code (64 atoms): 29 s on one H100.", "RPBE relaxation of the bulk, in our DFT code (2 atoms): 18 s on 16 vCPUs (AMD EPYC).", "RPBE single points of the bicrystal and the perfect crystal, in our DFT code (64 atoms): 28 s on one H100.", "RPBE single point of the cleaved cell, in our DFT code (64 atoms): 44 s on one H100.", "r²SCAN single points of the bicrystal and the perfect crystal, in our DFT code, 2 runs (64 to 132 atoms): 36 to 77 s each on one H100.", "search for the perfect crystal's weakest flat cut, on the learned potential PET-MAD (38 atoms): 24 s on 8 vCPUs (Intel Xeon).", "r²SCAN relaxation and single point of the cleaved cell, in our DFT code (38 atoms): 41 s on one H100."]}